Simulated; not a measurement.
{"formula": "Al5Sb3Po3", "space_group": "Pmm2", "property": "band gap", "method": {"name": "HSE06, without phonons or spin–orbit coupling, but for the values that name the coupling", "program": "dft", "known_error": "We have no test against measurement on compounds of Po or At, and in our tests on 56 of Tl, Pb or Bi, HSE06 without spin–orbit coupling missed the measured gap by 0.5 eV on average, and was usually too wide."}, "notes": ["The change that spin–orbit coupling makes to the gap is from HSE06 made self-consistent with it.", "In our tests on 16 gaps under 4 eV, HSE06 with the coupling was 0.2 eV narrower than measured on average, and it can be 1 eV narrower in an ionic crystal.", "Coordinates of k are in the reciprocal axes of the conventional cell.", "The remaining notes are on the crystal's structure and ground state.", "Nearly all the compounds of Po from which the hull is built are copies of like elements' compounds, so a missing competing phase is likelier than usual.", "The ground state's two gaps alone don't show whether spin–orbit coupling has inverted the bands."], "caution": "Some of these results are doubtful; see the notes after them.", "values": {"band_gap_eV": 0.79, "gap_type": "indirect", "valence_top_at": "zone-boundary point k = (0, 0.5, 0)", "conduction_bottom_at": "zone-boundary point k = (0, 0.5, 0.5)", "least_direct_gap_eV": 0.86, "least_direct_gap_at": "Γ", "band_gap_with_spin_orbit_eV": 0.54, "least_direct_gap_with_spin_orbit_eV": 0.64}, "structure": {"cell": {"a": 4.331, "b": 13, "c": 6.187}, "sites": [["Al", "1a", 0, 0, 0], ["Al", "2g", 0, 0.3376, -0.0013], ["Al", "2h", 0.5, 0.1659, 0.5021], ["Sb", "1c", 0.5, 0, 0.2506], ["Sb", "2g", 0, 0.1683, 0.7535], ["Po", "1b", 0, 0.5, 0.7367], ["Po", "2h", 0.5, 0.3483, 0.2797]], "relaxed_in": "r²SCAN+rVV10", "starting_structure": "a guess, made by putting other elements into another crystal's structure, with its cell estimated from like compounds, by learned potentials and a fit to DFT's volumes"}, "ground_state": {"method": "r²SCAN+rVV10", "program": "dft", "energy_above_hull_meV_per_atom": 10, "band_gap_eV": 0.54, "band_gap_with_spin_orbit_eV": 0.35, "magnetic_order": "none"}, "notes_on_the_results": {"notes": ["In so narrow a gap the coupling may have inverted the bands, which this calculation doesn't check."]}, "run_times": {"this_property": ["HSE06 single point with band energies (11 atoms, 64 k-points, bands at 1 k-point): 35 s on 32 vCPUs (Intel Xeon).", "HSE06 single point with band energies, 2 runs (11 atoms, bands at 5 k-points): 38 s (18 k-points) and 46 s (30 k-points) on 16 vCPUs (Intel Xeon).", "HSE06+SOC single point with band energies (11 atoms, 30 k-points, bands at 3 k-points): 12 min on 32 vCPUs (Intel Xeon).", "Together these used 7.3 vCPU-hours."]}}